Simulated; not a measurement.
{"material": "R-3c Al₂O₃(0001) on R-3m TlErS₂(0001)", "family": "junctions of semiconductors and insulators", "design": {"substrate": "TlErS2", "film": "Al2O3", "fit": 1}, "method": "One abrupt interface between two stoichiometric slabs in vacuum, at 0 K, with the film strained to the substrate. Indices are on the axes of each space group's standard setting. Each crystal was relaxed beforehand in r²SCAN+rVV10 in VASP. The learned potential PET-MAD ranked its faces and endings, and with D3 chose the arrangement, and but for magnetic metals and some other magnets set the film's thinning and inner displacements and each slab's far face, which DFT holds as they are. r²SCAN+rVV10 in our DFT code (PAW, 480 eV, dipole correction) relaxed up to 6 Å on each side of the interface, and the same atoms of each slab alone, for up to three pairs of endings. The values are those of the pair with the highest work of separation less the cost of its two cuts, which is the potential's less what the bare slabs gain in DFT. Band edges are those of the unstrained bulk crystals in HSE06, plus any spin–orbit shift from r²SCAN in VASP, lined up by the atoms' potentials in each slab's middle, and followed to the interface along any field there.", "check_against_measurements": {"summary": "The valence offsets were compared with published measurements on 103 pairs, whatever face was measured, and the conduction offsets on 40, many of them derived from measured gaps. They were 0.91 and 0.93 eV off (root mean square). Half of the valence offsets were within 0.38 eV, but 19 missed by over 1 eV, and the worst by 3.9 eV. Sorted afterwards, those with a face that is said to be made neutral by a partly filled plane, or with a warning of a field, did no better than predicting no change, and those with a gap of over 6 eV were about 1.2 eV off. The work and the dipole are unchecked. About a fifth of the library was added after this comparison: most of its magnets, ordered alloys and semimetals, every crystal of over 24 atoms, and those with Pr, Nd or a noble gas.", "properties": {"valence offset": {"bar": "missed, with a mean error in a change of 0.92 eV, against a bar of 0.35 and 1.76 for predicting no change", "least_change_taken_as_resolved": "0.95 eV"}, "conduction offset": {"bar": "missed, with a mean error in a change of 0.70 eV, against a bar of 0.35 and 1.42 for predicting no change", "least_change_taken_as_resolved": "0.95 eV"}}}, "known_limit": "Where our DFT code holds a lanthanide's 4f shell in the core, it uses pslibrary's PAW files with an added f projector. That projector was set by agreement with VASP, so a repeat in VASP isn't wholly independent. Our DFT code often warns that a k-mesh, which is shifted off Γ, lacks the crystal's symmetry. For 107 bulk crystals with that warning, the HSE06 gaps were within 0.1 eV of VASP's. Its effect on the slabs is untested.", "warnings": ["The 4f electrons of Er are held in the core, as for a trivalent atom, by pslibrary's PAW files with an added f projector that was set by agreement with VASP.", "Nothing tests how far the two crystals would react in time, or whether this interface could be grown. Other faces, endings or oxygen contents can give very different values."], "caution": "Some of these results are doubtful; see the notes after them.", "substrate": {"formula": "TlErS2", "space_group": "R-3m", "lattice_lengths_A": [3.945, 3.945, 22.409], "face": "(0001)", "cells_in_the_ending": 2, "outer_planes_before_relaxing": "Tl, S₂ at 2.3 Å", "on_the_relaxed_bare_face": "each element's outermost atom lies at a depth of 0.0 Å for Tl, 1.8 Å for S and 3.3 Å for Er", "hse06_gap_eV": 1.81, "r2scan_rvv10_gap_without_spin_orbit_coupling_eV": 1.59, "spin_orbit_coupling_included": true, "bare_ionisation_energy_eV": 4.16, "bare_electron_affinity_eV": 2.35}, "film": {"formula": "Al2O3", "space_group": "R-3c", "lattice_lengths_A": [4.749, 4.749, 12.952], "face": "(0001)", "cells_in_the_ending": 1, "outer_planes_before_relaxing": "Al, O₃ at 0.8 Å, Al at 1.7 Å, Al at 2.2 Å", "on_the_relaxed_bare_face": "each element's outermost atom lies at a depth of 0.0 Å for Al and 0.3 Å for O", "note": "The lattice lengths are the unstrained crystal's, and the bare levels the strained film's.", "hse06_gap_eV": 8.2, "r2scan_rvv10_gap_without_spin_orbit_coupling_eV": 7.18, "spin_orbit_coupling_included": false, "bare_ionisation_energy_eV": 6.66, "bare_electron_affinity_eV": -1.54}, "fit": "3 cells of Al₂O₃(0001) on 4 of TlErS₂(0001), with [1-100] along [1-210], in 53.9 Å² and 168 atoms; the film is strained by −4.1% and −4.1% in the plane and +2.1% along its normal", "values": {"valence_offset_eV": -1.97, "conduction_offset_eV": 4.42, "work_of_separation_J_per_m2": 0.33, "shortest_distance_across_A": 2.81, "interface_dipole_eV": 0.53, "alignment": "straddling (type I), with the lower conduction edge in TlErS₂ and the higher valence edge in TlErS₂"}, "standard_errors": {}, "definitions": {"valence_offset_eV": "The film's valence edge less the substrate's.", "conduction_offset_eV": "The film's conduction edge less the substrate's.", "work_of_separation_J_per_m2": "The energy to part the interface into two relaxed slabs, with the film still strained.", "shortest_distance_across_A": "The shortest distance between an atom of the substrate and one of the film.", "interface_dipole_eV": "How far joining raises the film's levels against the substrate's, from where a common vacuum level puts them."}, "search": ["the learned potential PET-MAD, with D3's dispersion, relaxed 32 placings, and has a work of separation of 0.36 J/m² for this one", "TlErS₂(0001) is made neutral by a partly filled outer plane, and ends, before relaxing and in 2 cells of its face, in Tl, S₂ at 2.3 Å", "Al₂O₃ ends, before relaxing and in one cell of its face, in Al, O₃ at 0.8 Å, Al at 1.7 Å, Al at 2.2 Å", "the potential has no spin, and was given Y in place of Er"], "other_endings": [], "bonding": "shortest distance across 2.81 Å (Al–Tl, the film's atom first); contacts within 1.17 times their covalent radii and 0.7 Å of both atoms' shortest: Al–Tl 3.7 per nm² at 2.81–3.02 Å", "structure": {"cell_A": [[-7.891, 0.0, 0.0], [3.945, -6.834, 0.0], [0.0, 0.0, 53.76]], "symbols": "Tl S S Er Er S S Tl Tl S S Er Er S S Tl Tl S S Er Er S S Tl Tl S S Er Er S S Tl Tl S S Er Er S S Tl Tl S S Er Er S S Tl Al O O O Al Al O O O Al Al O O O Al Al O O O Al Al O O O Al Al O O O Al Al O O O Al Al O O O Al Al O O O Al Al O O O Al Al O O O Al Al O O O Al Al O O O Al Al O O O Al Al O O O Al Al O O O Al Al O O O Al Al O O O Al Al O O O Al Al O O O Al Al O O O Al Al O O O Al Al O O O Al Al O O O Al", "substrate_atoms": 48, "positions_from_the_learned_potential_A": [[-2.07, -3.47, 6.67], [-3.92, -4.54, 8.6], [-0.04, -4.57, 8.53], [0.01, -2.27, 10.04], [-1.99, -5.7, 10.11], [-1.94, -3.39, 11.6], [1.94, -3.43, 11.58], [-0.0, -4.56, 13.83], [-3.95, -4.56, 13.83], [-1.97, -5.69, 16.09], [-0.0, -2.28, 16.09], [1.97, -3.42, 17.57], [-1.97, -3.42, 17.57], [-0.0, -4.56, 19.05], [-3.95, -4.56, 19.05], [-0.0, -2.28, 21.3], [-1.97, -5.69, 21.3], [-2.02, -3.44, 23.58], [-5.88, -3.4, 23.61], [-3.96, -4.56, 25.13], [0.01, -4.54, 25.04], [-0.01, -2.28, 26.54], [-1.95, -5.64, 26.65], [-1.89, -3.36, 28.28], [-4.04, -0.05, 6.67], [-5.89, -1.12, 8.6], [-2.01, -1.16, 8.53], [1.99, -5.68, 10.04], [-3.96, -2.28, 10.11], [0.03, -6.81, 11.6], [-0.03, -0.01, 11.58], [-1.97, -1.14, 13.83], [-5.92, -1.14, 13.83], [-3.95, -2.28, 16.09], [1.97, -5.69, 16.09], [3.95, -6.83, 17.57], [-0.0, -6.83, 17.57], [-1.97, -1.14, 19.05], [-5.92, -1.14, 19.05], [1.97, -5.69, 21.3], [-3.95, -2.28, 21.3], [-3.98, -0.01, 23.59], [-3.91, -6.81, 23.61], [-5.93, -1.14, 25.13], [-1.96, -1.13, 25.04], [1.92, -5.72, 26.65], [-3.89, -2.28, 26.64], [0.14, -6.75, 28.46], [2.76, -5.25, 47.09], [-1.23, -0.05, 46.81], [-3.7, -4.46, 46.81], [-2.59, -6.68, 46.81], [0.12, -0.69, 45.86], [1.44, -2.97, 45.62], [-1.12, -1.4, 44.6], [-6.53, -1.41, 44.6], [-3.81, -6.1, 44.6], [2.76, -5.25, 43.7], [0.13, -0.69, 43.28], [-3.92, -4.54, 42.39], [1.54, -4.54, 42.39], [2.75, -6.65, 42.39], [-2.51, -5.25, 41.5], [2.76, -5.25, 41.07], [-3.73, -5.95, 40.18], [-5.23, -3.67, 40.18], [-6.45, -1.56, 40.18], [0.12, -0.69, 39.3], [-2.5, -0.69, 38.87], [-2.6, -6.82, 37.98], [2.85, -6.82, 37.98], [0.12, -2.1, 37.98], [2.76, -5.25, 37.09], [0.12, -0.69, 36.66], [1.54, -5.95, 35.77], [-3.92, -5.95, 35.77], [-5.14, -3.84, 35.78], [-2.51, -5.25, 34.88], [2.75, -5.25, 34.46], [2.68, -6.82, 33.55], [-3.74, -4.53, 33.57], [-2.52, -6.68, 33.57], [0.13, -0.7, 32.52], [-2.5, -0.7, 32.3], [-1.15, -1.34, 31.36], [-6.56, -1.47, 31.34], [-3.73, -6.09, 31.35], [2.76, -5.24, 31.06], [-5.13, -0.69, 47.09], [-5.17, -2.33, 46.81], [0.25, -6.74, 46.81], [-2.59, -2.12, 46.81], [-3.82, -2.97, 45.86], [-2.51, -5.25, 45.62], [-5.06, -3.68, 44.6], [-2.59, -3.69, 44.6], [-3.81, -1.54, 44.6], [-5.14, -0.69, 43.7], [-3.82, -2.97, 43.28], [0.03, -6.82, 42.39], [-2.41, -6.82, 42.39], [-5.14, -2.1, 42.39], [-2.51, -0.69, 41.5], [-5.14, -0.69, 41.07], [-3.73, -1.39, 40.18], [-1.29, -5.95, 40.18], [-2.51, -3.84, 40.18], [-3.82, -2.97, 39.3], [1.44, -2.97, 38.87], [-2.6, -2.27, 37.98], [-5.04, -2.26, 37.98], [-3.82, -4.38, 37.98], [-5.14, -0.69, 37.09], [-3.82, -2.97, 36.66], [-6.36, -1.39, 35.77], [-3.92, -1.4, 35.77], [-1.19, -6.12, 35.78], [-2.51, -0.69, 34.87], [-5.13, -0.69, 34.45], [-5.21, -2.27, 33.56], [0.21, -6.8, 33.56], [-2.52, -2.11, 33.58], [-3.82, -2.97, 32.55], [1.44, -2.96, 32.29], [-5.1, -3.61, 31.35], [-2.61, -3.75, 31.41], [-3.74, -1.54, 31.37], [-5.13, -0.69, 30.98], [-1.19, -2.97, 47.09], [-1.23, -4.61, 46.81], [0.25, -2.18, 46.81], [1.36, -4.4, 46.81], [0.12, -5.25, 45.86], [-2.51, -0.69, 45.62], [-1.12, -5.95, 44.6], [1.36, -5.97, 44.6], [0.13, -3.82, 44.6], [-1.19, -2.97, 43.7], [0.13, -5.25, 43.28], [0.03, -2.27, 42.39], [-2.41, -2.26, 42.39], [-1.19, -4.38, 42.39], [1.44, -2.97, 41.5], [-1.19, -2.97, 41.07], [0.22, -3.67, 40.18], [-1.29, -1.4, 40.18], [1.44, -6.12, 40.18], [0.12, -5.25, 39.3], [-2.5, -5.25, 38.87], [1.34, -4.54, 37.98], [-1.09, -4.54, 37.98], [0.12, -6.65, 37.98], [-1.19, -2.97, 37.09], [0.12, -5.25, 36.66], [-2.41, -3.67, 35.77], [0.03, -3.67, 35.77], [-1.19, -1.56, 35.78], [1.44, -2.97, 34.87], [-1.19, -2.97, 34.45], [-1.26, -4.55, 33.58], [0.21, -2.25, 33.56], [1.43, -4.4, 33.55], [0.12, -5.24, 32.53], [-2.5, -5.25, 32.32], [-1.16, -5.89, 31.37], [1.32, -6.04, 31.33], [0.2, -3.82, 31.36], [-1.2, -2.97, 30.95]], "relaxed_positions_A": [[-2.07, -3.47, 6.67], [-3.92, -4.54, 8.6], [-0.04, -4.57, 8.53], [0.01, -2.27, 10.04], [-1.99, -5.7, 10.11], [-1.94, -3.39, 11.6], [1.94, -3.43, 11.58], [0.0, -4.56, 13.83], [-3.95, -4.56, 13.83], [-1.97, -5.69, 16.09], [0.0, -2.28, 16.09], [1.97, -3.42, 17.57], [-1.97, -3.42, 17.57], [0.0, -4.56, 19.05], [-3.95, -4.56, 19.05], [0.0, -2.28, 21.3], [-1.97, -5.69, 21.3], [-1.97, -3.41, 23.55], [-5.87, -3.38, 23.57], [-3.93, -4.54, 25.06], [0.03, -4.52, 25.02], [0.01, -2.26, 26.47], [-1.93, -5.64, 26.55], [-1.93, -3.37, 28.25], [-4.04, -0.05, 6.67], [-5.89, -1.12, 8.6], [-2.01, -1.16, 8.53], [1.99, -5.68, 10.04], [-3.96, -2.28, 10.11], [0.03, -6.81, 11.6], [-0.03, -0.01, 11.58], [-1.97, -1.14, 13.83], [-5.92, -1.14, 13.83], [-3.95, -2.28, 16.09], [1.97, -5.69, 16.09], [3.95, -6.83, 17.57], [0.0, -6.83, 17.57], [-1.97, -1.14, 19.05], [-5.92, -1.14, 19.05], [1.97, -5.69, 21.3], [-3.95, -2.28, 21.3], [-3.95, 0.01, 23.56], [-3.9, -6.8, 23.57], [-5.91, -1.12, 25.08], [-1.93, -1.11, 25.02], [1.98, -5.68, 26.52], [-3.88, -2.25, 26.55], [0.23, -6.67, 28.52], [2.73, -5.27, 47.05], [-1.25, -0.07, 46.77], [-3.72, -4.48, 46.77], [-2.61, -6.7, 46.77], [0.1, -0.71, 45.82], [1.42, -2.99, 45.58], [-1.14, -1.42, 44.56], [-6.56, -1.43, 44.56], [-3.84, -6.12, 44.56], [2.73, -5.27, 43.66], [0.1, -0.71, 43.24], [-3.94, -4.56, 42.35], [1.51, -4.56, 42.35], [2.73, -6.68, 42.35], [-2.53, -5.27, 41.46], [2.73, -5.27, 41.03], [-3.75, -5.97, 40.14], [-5.26, -3.69, 40.14], [-6.47, -1.58, 40.14], [0.1, -0.71, 39.26], [-2.53, -0.71, 38.83], [-2.63, -6.84, 37.94], [2.83, -6.84, 37.94], [0.1, -2.12, 37.94], [2.73, -5.27, 37.05], [0.1, -0.71, 36.62], [1.51, -5.97, 35.73], [-3.94, -5.97, 35.73], [-5.16, -3.86, 35.73], [-2.53, -5.27, 34.85], [2.73, -5.27, 34.43], [2.65, -6.83, 33.51], [-3.77, -4.55, 33.53], [-2.54, -6.7, 33.52], [0.1, -0.72, 32.49], [-2.53, -0.72, 32.27], [-1.19, -1.36, 31.31], [-6.61, -1.51, 31.31], [-3.75, -6.12, 31.31], [2.74, -5.26, 31.05], [-5.16, -0.71, 47.05], [-5.2, -2.35, 46.77], [0.22, -6.76, 46.77], [-2.61, -2.14, 46.77], [-3.84, -2.99, 45.82], [-2.53, -5.27, 45.58], [-5.08, -3.7, 44.56], [-2.61, -3.71, 44.56], [-3.84, -1.56, 44.56], [-5.16, -0.71, 43.66], [-3.84, -2.99, 43.24], [0.0, -6.84, 42.35], [-2.43, -6.84, 42.35], [-5.16, -2.12, 42.35], [-2.53, -0.71, 41.46], [-5.16, -0.71, 41.03], [-3.75, -1.42, 40.14], [-1.31, -5.97, 40.14], [-2.53, -3.86, 40.14], [-3.84, -2.99, 39.26], [1.42, -2.99, 38.83], [-2.63, -2.29, 37.94], [-5.06, -2.29, 37.94], [-3.84, -4.4, 37.94], [-5.16, -0.71, 37.05], [-3.84, -2.99, 36.62], [-6.38, -1.42, 35.73], [-3.94, -1.42, 35.73], [-1.21, -6.14, 35.73], [-2.53, -0.71, 34.85], [-5.16, -0.71, 34.42], [-5.24, -2.28, 33.52], [0.18, -6.82, 33.51], [-2.54, -2.13, 33.53], [-3.84, -2.99, 32.51], [1.41, -2.99, 32.26], [-5.12, -3.62, 31.31], [-2.64, -3.77, 31.36], [-3.77, -1.56, 31.31], [-5.18, -0.72, 31.01], [-1.21, -2.99, 47.05], [-1.25, -4.63, 46.77], [0.22, -2.2, 46.77], [1.33, -4.42, 46.77], [0.1, -5.27, 45.82], [-2.53, -0.71, 45.58], [-1.14, -5.98, 44.56], [1.33, -5.99, 44.56], [0.11, -3.84, 44.56], [-1.21, -2.99, 43.66], [0.1, -5.27, 43.24], [0.0, -2.29, 42.35], [-2.43, -2.29, 42.35], [-1.21, -4.4, 42.35], [1.42, -2.99, 41.46], [-1.21, -2.99, 41.03], [0.2, -3.69, 40.14], [-1.31, -1.42, 40.14], [1.42, -6.14, 40.14], [0.1, -5.27, 39.26], [-2.53, -5.27, 38.83], [1.32, -4.56, 37.94], [-1.12, -4.56, 37.94], [0.1, -6.68, 37.94], [-1.21, -2.99, 37.05], [0.1, -5.27, 36.62], [-2.43, -3.69, 35.73], [0.0, -3.69, 35.73], [-1.21, -1.58, 35.73], [1.41, -2.99, 34.85], [-1.22, -2.99, 34.42], [-1.29, -4.57, 33.53], [0.18, -2.27, 33.52], [1.41, -4.42, 33.51], [0.09, -5.27, 32.5], [-2.53, -5.27, 32.28], [-1.18, -5.92, 31.31], [1.3, -6.06, 31.28], [0.17, -3.84, 31.31], [-1.22, -2.99, 30.94]], "largest_force_eV_per_A": 0.067}, "notes_on_the_results": {"warnings": ["TlErS₂'s bare levels, and so the dipole, are those of its partly filled plane, and may be far from a real surface's. So may the line-up, where the crystals hardly bond.", "In the slab of Al₂O₃, the elements' potentials have shifted from the bulk's by amounts that differ by 0.26 eV, and their mean places its edges."]}, "run_times": ["structure search with the learned potential PET-MAD and D3 (168 atoms): 481 s on 16 vCPUs (AMD EPYC).", "r²SCAN+rVV10 potentials and edges of a bulk crystal in our DFT code, 2 runs (4 to 10 atoms): 5 to 8 s each on 16 vCPUs (AMD EPYC).", "HSE06 band edges of a bulk crystal in our DFT code (4 atoms): 23 s on 16 vCPUs (AMD EPYC).", "HSE06 band edges of a bulk crystal in our DFT code (10 atoms): 20 s on 16 vCPUs (Intel Xeon).", "r²SCAN+rVV10 relaxation of a slab in our DFT code, 3 runs (48 to 168 atoms): 34 to 335 s each on 16 vCPUs (AMD EPYC, Intel Xeon).", "r²SCAN+rVV10 single point of a slab in our DFT code, 3 runs (48 to 168 atoms): 28 to 173 s each on 16 vCPUs (AMD EPYC, Intel Xeon)."]}